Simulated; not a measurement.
{"property": "energy of slip along a plane", "host": "Pd", "host_structure": "fcc", "slip": "slip by 1/6[1 1 -2] on (1 1 1)", "condition": "−3% of normal strain", "series": ["The slip by 1/6[1 1 -2] on (1 1 1) in fcc Pd, by normal strain"], "definition": "It's the generalised stacking-fault energy: the excess over the perfect crystal, for each unit of area, as the crystal above a plane slips on that below. Its highest value is the unstable fault energy, and isn't a dislocation's Peierls barrier. On the straight path the atoms and the cell relax only along the normal. No atom relaxes along the vector, and the plane keeps its smallest cell, so a lower route may exist. The strain lies along the normal, with the plane's lattice held. Every functional's energy is at r²SCAN's constant normal stress, and counts the work done against that, which is most of the strain's effect, so their agreement on it says little.", "method": "r²SCAN, with plane waves and PAW, in a leaning periodic cell of 10 atoms with no vacuum, and one slip plane in its 22 Å. The learned potential PET-MAD mapped 77 shifts, up to 0.6 Å to either side of the straight path, in the unstrained neutral crystal. It found no route over 4% lower, and r²SCAN's top fell by under 2% when it was shaken and freed sideways. The plane waves faded out smoothly about a cutoff of 390 eV, with Gaussian smearing of 0.2 eV, and energies are taken to zero width. It was relaxed on 17×17×2 (generalised) k-points, and its energy is on 31×31×4 (generalised). r²SCAN gives the perfect crystal a moment of up to 0.39 μB an atom, though it isn't a magnet, so every run was without spin. PBEsol, RPBE and LDA repeated the highest points and the end as single points on r²SCAN's structures, at 360, 360 and 360 eV. The structures were scaled by 0.992 for PBEsol, 1.018 for RPBE and 0.982 for LDA, which brings the pure host to that functional's own volume. There is no spin–orbit coupling, and no vibration or temperature. Neighbours are listed out to 3.37 Å, or to 1.22 times the nearest one's distance if that is more.", "known_errors": "The energy of slip hasn't been checked against measurements. Cells half as long again moved six curves' tops by 0.3% on average. A search on a wider grid, with about four times the points, found no lower unbroken path for any of 20 curves drawn at random. The effect of strain or of carriers hasn't been checked against measurements.", "geometry_r2SCAN": {"vector_in_the_printed_cells_ang": [1.382, 0.798, 0.0], "its_length_ang": 1.596, "gap_between_the_atomic_planes_ang": 2.19}, "straight_path": {"highest_energy_mJ_per_m2": {"r2SCAN": 307, "PBEsol": 332, "RPBE": 272, "LDA": 350}, "agreement": "The methods agree on the sign. They span 78, or 25% of their mean size.", "its_share_of_the_vector": 0.6, "steepest_slope_r2SCAN_GPa": 5.17, "curve_r2SCAN": {"share_of_the_vector": [0.1, 0.2, 0.3, 0.4, 0.5, 0.6, 0.7, 0.8, 0.9, 1.0], "energy_mJ_per_m2": [32.8, 106, 186, 254, 295, 307, 292, 257, 221, 203], "restoring_stress_GPa": [3.65, 5.09, 4.77, 3.41, 1.58, -0.3, -1.85, -2.62, -2.13, 0.0], "expansion_along_the_normal_ang": [0.0, 0.02, 0.05, 0.06, 0.07, 0.07, 0.06, 0.05, 0.04, 0.03], "shortest_distance_across_the_plane_ang": ["Pd–Pd 2.67", "Pd–Pd 2.65", "Pd–Pd 2.65", "Pd–Pd 2.64", "Pd–Pd 2.65", "Pd–Pd 2.65", "Pd–Pd 2.66", "Pd–Pd 2.67", "Pd–Pd 2.69", "Pd–Pd 2.73"]}, "at_the_highest_point_r2SCAN": {"on_the_coarser_mesh_mJ_per_m2": 292, "nearest_inequivalent_atoms": [{"element": "Pd", "height_ang": -3.32, "neighbours_ang": "3 Pd at 2.709, 3 Pd at 2.716, 6 Pd at 2.765", "bader_charge_e": 0.0}, {"element": "Pd", "height_ang": -1.13, "neighbours_ang": "2 Pd at 2.650, 3 Pd at 2.716, 6 Pd at 2.765, 1 Pd at 3.175", "bader_charge_e": 0.0}], "cell_ang": [[2.765, 0.0, 0.0], [1.382, 2.394, 0.0], [-0.553, 1.277, 21.97]], "atoms_ang": ["Pd 1.382 0.798 1.058", "Pd 2.765 1.596 3.247", "Pd 1.382 2.394 5.435", "Pd 1.382 0.798 7.624", "Pd 2.765 1.596 9.821", "Pd 2.212 2.873 12.075", "Pd 2.212 1.277 14.272", "Pd 0.829 2.075 16.461", "Pd 2.212 2.873 18.649", "Pd 2.212 1.277 20.838"]}}, "energy_at_the_straight_path's_end_mJ_per_m2": {"r2SCAN": 203, "PBEsol": 205, "RPBE": 165, "LDA": 222}, "perfect_crystal_r2SCAN": {"space_group": "Fm-3m (225)", "unstrained_cell_to_which_the_indices_refer": {"a_ang": 3.91, "b_ang": 3.91, "c_ang": 3.91, "alpha": 90.0, "beta": 90.0, "gamma": 90.0}, "bulk_modulus_at_fixed_shape_and_sites_GPa": 184, "stress_xx_yy_zz_GPa_tension_positive": [-4.7, -4.7, -9.5], "atoms": [{"element": "Pd", "neighbours_ang": "6 Pd at 2.710, 6 Pd at 2.765", "bader_charge_e": 0.0}]}, "run_times": ["r²SCAN relaxation of the perfect crystal, in the DFT code (1 atoms): 13 s on 8 vCPUs (AMD EPYC).", "a search of paths of slip on the learned potential PET-MAD (6 atoms): 13 s on 16 vCPUs (AMD EPYC).", "r²SCAN single points of the perfect crystal, in the DFT code (10 atoms): 97 s on 8 vCPUs (Intel Xeon).", "r²SCAN relaxations and single points along a slip, in the DFT code, 2 runs (10 atoms): 356 to 1,129 s each on 16 vCPUs (Intel Xeon 6975P-C, Intel Xeon Platinum 8488C).", "PBEsol search for the perfect crystal's volume, in the DFT code (1 atoms): 3 s on 8 vCPUs (AMD EPYC).", "PBEsol single points on r²SCAN's structures, in the DFT code (10 atoms): 53 s on 16 vCPUs (AMD EPYC 9755).", "RPBE search for the perfect crystal's volume, in the DFT code (1 atoms): 6 s on 8 vCPUs (AMD EPYC).", "RPBE single points on r²SCAN's structures, in the DFT code (10 atoms): 51 s on 16 vCPUs (AMD EPYC 9755).", "LDA search for the perfect crystal's volume, in the DFT code (1 atoms): 5 s on 8 vCPUs (AMD EPYC).", "LDA single points on r²SCAN's structures, in the DFT code (10 atoms): 60 s on 16 vCPUs (AMD EPYC 9755)."]}